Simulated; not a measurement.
{"material": "F-43m GaP(110) on F-43m GaAs(110)", "family": "junctions of semiconductors and insulators", "design": {"substrate": "GaAs", "film": "GaP", "fit": 1}, "method": "One abrupt interface between two stoichiometric slabs in vacuum, at 0 K, with the film strained to the substrate. Indices are on the axes of each space group's standard setting. Each crystal was relaxed beforehand in r²SCAN+rVV10 in VASP. The learned potential PET-MAD ranked its faces and endings, and with D3 chose the arrangement, and but for magnetic metals and some other magnets set the film's thinning and inner displacements and each slab's far face, which DFT holds as they are. r²SCAN+rVV10 in our DFT code (PAW, 480 eV, dipole correction) relaxed up to 6 Å on each side of the interface, and the same atoms of each slab alone, for up to three pairs of endings. The values are those of the pair with the highest work of separation less the cost of its two cuts, which is the potential's less what the bare slabs gain in DFT. Band edges are those of the unstrained bulk crystals in HSE06, plus any spin–orbit shift from r²SCAN in VASP, lined up by the atoms' potentials in each slab's middle, and followed to the interface along any field there.", "check_against_measurements": {"summary": "The valence offsets were compared with published measurements on 103 pairs, whatever face was measured, and the conduction offsets on 40, many of them derived from measured gaps. They were 0.91 and 0.93 eV off (root mean square). Half of the valence offsets were within 0.38 eV, but 19 missed by over 1 eV, and the worst by 3.9 eV. Sorted afterwards, those with a face that is said to be made neutral by a partly filled plane, or with a warning of a field, did no better than predicting no change, and those with a gap of over 6 eV were about 1.2 eV off. The work and the dipole are unchecked. About a fifth of the library was added after this comparison: most of its magnets, ordered alloys and semimetals, every crystal of over 24 atoms, and those with Pr, Nd or a noble gas.", "properties": {"valence offset": {"bar": "missed, with a mean error in a change of 0.92 eV, against a bar of 0.35 and 1.76 for predicting no change", "least_change_taken_as_resolved": "0.95 eV"}, "conduction offset": {"bar": "missed, with a mean error in a change of 0.70 eV, against a bar of 0.35 and 1.42 for predicting no change", "least_change_taken_as_resolved": "0.95 eV"}}}, "known_limit": "Our DFT code often warns that a k-mesh, which is shifted off Γ, lacks the crystal's symmetry. For 107 bulk crystals with that warning, the HSE06 gaps were within 0.1 eV of VASP's. Its effect on the slabs is untested.", "warnings": ["Nothing tests how far the two crystals would react in time, or whether this interface could be grown. Other faces, endings or oxygen contents can give very different values."], "substrate": {"formula": "GaAs", "space_group": "F-43m", "lattice_lengths_A": [5.65, 5.65, 5.65], "face": "(110)", "cells_in_the_ending": 1, "outer_planes_before_relaxing": "GaAs, GaAs at 2.0 Å", "on_the_relaxed_bare_face": "each element's outermost atom lies at a depth of 0.0 Å for As and 0.7 Å for Ga", "hse06_gap_eV": 1.31, "r2scan_rvv10_gap_without_spin_orbit_coupling_eV": 1.02, "spin_orbit_coupling_included": true, "bare_ionisation_energy_eV": 5.17, "bare_electron_affinity_eV": 3.87}, "film": {"formula": "GaP", "space_group": "F-43m", "lattice_lengths_A": [5.434, 5.434, 5.434], "face": "(110)", "cells_in_the_ending": 1, "outer_planes_before_relaxing": "GaP, GaP at 1.9 Å", "on_the_relaxed_bare_face": "each element's outermost atom lies at a depth of 0.0 Å for P and 0.6 Å for Ga", "note": "The lattice lengths are the unstrained crystal's, and the bare levels the strained film's.", "hse06_gap_eV": 2.21, "r2scan_rvv10_gap_without_spin_orbit_coupling_eV": 1.79, "spin_orbit_coupling_included": true, "bare_ionisation_energy_eV": 5.85, "bare_electron_affinity_eV": 3.64}, "fit": "1 cell of GaP(110) on 1 of GaAs(110), with [1-10] along [1-10], in 22.6 Å² and 44 atoms; the film is strained by +4.0% and +4.0% in the plane and −1.7% along its normal", "values": {"valence_offset_eV": -0.59, "conduction_offset_eV": 0.31, "work_of_separation_J_per_m2": 1.87, "shortest_distance_across_A": 2.37, "interface_dipole_eV": 0.09, "alignment": "straddling (type I), with the lower conduction edge in GaAs and the higher valence edge in GaAs"}, "standard_errors": {}, "definitions": {"valence_offset_eV": "The film's valence edge less the substrate's.", "conduction_offset_eV": "The film's conduction edge less the substrate's.", "work_of_separation_J_per_m2": "The energy to part the interface into two relaxed slabs, with the film still strained.", "shortest_distance_across_A": "The shortest distance between an atom of the substrate and one of the film.", "interface_dipole_eV": "How far joining raises the film's levels against the substrate's, from where a common vacuum level puts them."}, "search": ["the learned potential PET-MAD, with D3's dispersion, relaxed 32 placings, and has a work of separation of 1.79 J/m² for this one", "GaAs ends, before relaxing and in one cell of its face, in GaAs, GaAs at 2.0 Å", "GaP ends, before relaxing and in one cell of its face, in GaP, GaP at 1.9 Å"], "other_endings": [], "bonding": "shortest distance across 2.37 Å (P–Ga, the film's atom first); contacts within 1.17 times their covalent radii and 0.7 Å of both atoms' shortest: P–Ga 4.4 per nm² at 2.37 Å, Ga–As 4.4 per nm² at 2.45 Å", "structure": {"cell_A": [[3.995, 0.0, 0.0], [0.0, 5.65, 0.0], [0.0, 0.0, 56.0]], "symbols": "Ga As Ga As Ga As Ga As Ga As Ga As Ga As Ga As Ga As Ga As Ga As Ga As Ga P Ga P Ga P Ga P Ga P Ga P Ga P Ga P Ga P Ga P", "substrate_atoms": 24, "positions_from_the_learned_potential_A": [[1.99, 2.42, 8.04], [3.99, 1.23, 7.37], [3.99, 0.01, 9.53], [1.99, 4.25, 9.63], [2.0, 2.81, 11.62], [3.99, 1.39, 11.59], [0.0, 0.0, 13.61], [2.0, 4.24, 13.61], [2.0, 2.82, 15.6], [0.0, 1.41, 15.6], [0.0, 0.0, 17.6], [2.0, 4.24, 17.6], [2.0, 2.82, 19.6], [0.0, 1.41, 19.6], [0.0, 0.0, 21.6], [2.0, 4.24, 21.6], [2.0, 2.82, 23.59], [0.0, 1.41, 23.59], [0.0, 0.0, 25.59], [2.0, 4.24, 25.58], [2.0, 2.82, 27.58], [0.0, 1.41, 27.59], [0.0, 0.0, 29.6], [2.0, 4.22, 29.58], [3.99, 5.2, 48.05], [2.0, 4.08, 48.63], [2.0, 2.75, 46.65], [0.0, 1.38, 46.6], [3.99, 5.57, 44.69], [2.0, 4.18, 44.72], [1.99, 2.75, 42.82], [3.99, 1.37, 42.82], [3.99, 5.58, 40.93], [1.99, 4.2, 40.93], [1.99, 2.75, 39.04], [3.99, 1.37, 39.04], [3.99, 5.58, 37.15], [1.99, 4.2, 37.16], [1.99, 2.75, 35.28], [3.99, 1.38, 35.27], [3.99, 5.58, 33.39], [1.99, 4.2, 33.4], [2.0, 2.75, 31.53], [3.99, 1.39, 31.52]], "relaxed_positions_A": [[1.99, 2.42, 8.04], [3.99, 1.23, 7.37], [3.99, 0.01, 9.53], [1.99, 4.25, 9.63], [2.0, 2.81, 11.62], [3.99, 1.39, 11.59], [0.0, 0.0, 13.61], [2.0, 4.24, 13.61], [2.0, 2.82, 15.6], [0.0, 1.41, 15.6], [0.0, 0.0, 17.6], [2.0, 4.24, 17.6], [2.0, 2.82, 19.6], [0.0, 1.41, 19.6], [0.0, 0.0, 21.6], [2.0, 4.24, 21.6], [2.0, 2.82, 23.59], [0.0, 1.41, 23.59], [0.0, 0.0, 25.59], [2.0, 4.24, 25.58], [2.0, 2.82, 27.58], [0.0, 1.41, 27.59], [0.0, 0.0, 29.6], [2.0, 4.22, 29.58], [3.99, 5.2, 48.05], [2.0, 4.08, 48.63], [2.0, 2.75, 46.65], [0.0, 1.38, 46.6], [3.99, 5.57, 44.69], [2.0, 4.18, 44.72], [1.99, 2.75, 42.82], [3.99, 1.37, 42.82], [3.99, 5.58, 40.93], [1.99, 4.2, 40.93], [1.99, 2.75, 39.04], [3.99, 1.37, 39.04], [3.99, 5.58, 37.15], [1.99, 4.2, 37.16], [1.99, 2.75, 35.28], [3.99, 1.38, 35.27], [3.99, 5.58, 33.39], [1.99, 4.2, 33.4], [2.0, 2.75, 31.53], [3.99, 1.39, 31.52]], "largest_force_eV_per_A": 0.065}, "run_times": ["structure search with the learned potential PET-MAD and D3 (44 atoms): 108 s on 16 vCPUs (AMD EPYC).", "r²SCAN+rVV10 potentials and edges of a bulk crystal in our DFT code, 2 runs (2 atoms): 3 to 9 s each on 16 vCPUs (AMD EPYC, Intel Xeon).", "HSE06 band edges of a bulk crystal in our DFT code, 2 runs (2 atoms): 8 to 11 s each on 16 vCPUs (Intel Xeon).", "r²SCAN+rVV10 relaxation of a slab in our DFT code, 3 runs (20 to 44 atoms): 13 to 31 s each on 16 vCPUs (AMD EPYC).", "r²SCAN+rVV10 single point of a slab in our DFT code, 3 runs (20 to 44 atoms): 11 to 39 s each on 16 vCPUs (AMD EPYC, Intel Xeon)."]}